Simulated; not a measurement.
{"formula": "GePTe", "space_group": "Pnna", "property": "Bader charges", "method": {"name": "r²SCAN+rVV10, with Bader's analysis of the density", "program": "our DFT code", "known_error": "In our tests on over 100 crystals, our DFT code's and VASP's mean charges of an element differed by 0.01 e in the median, and by about 0.3 e at most, in perchlorates, where our DFT code's match a calculation with all the electrons."}, "notes": ["A Bader charge is not an oxidation state: in a salt it's usually smaller, and in an alloy it also counts how the atoms share the space.", "Our own script averages the atoms' charges, and gives any maximum of the density on a bond between two like atoms of a non-metal or metalloid to those atoms.", "The values leave out spin–orbit coupling.", "The remaining notes are on the crystal's structure and ground state.", "Without spin–orbit coupling, a narrow gap in r²SCAN+rVV10 of a compound of Sb, Te, Hg or Tl can be too wide as well as too narrow."], "caution": "The crystal's structure or ground state is in some doubt; see the notes after the results.", "values": {"mean_charges_e": {"Ge": 0.54, "P": -0.31, "Te": -0.23}, "mean_basin_volumes_Å3": {"Ge": 18.1, "P": 27.6, "Te": 40.9}}, "structure": {"cell": {"a": 5.113, "b": 10.127, "c": 13.386}, "sites": [["Ge", "4c", 0.25, 0, 0.2173], ["Ge", "4d", 0.7279, 0.25, 0.25], ["P", "8e", 0.0811, 0.5685, 0.8321], ["Te", "8e", 0.068, 0.6801, 0.3981]], "relaxed_in": "r²SCAN+rVV10", "starting_structure": "a guess, made by putting other elements into a known structure and scaling its cell"}, "ground_state": {"method": "r²SCAN+rVV10", "program": "our DFT code", "energy_above_hull_meV_per_atom": 45, "magnetic_order": "none"}, "notes_on_the_results": {"notes": ["The remaining notes are on the crystal's structure and ground state.", "The crystal's relaxation moved far from the starting structure."]}, "run_times": {"this_property": ["Our DFT code, r²SCAN+rVV10 single point with Bader charges (24 atoms, 60 k-points): 29 s on 16 vCPUs (AMD EPYC)."]}}